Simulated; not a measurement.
{"material": "P2₁/c XeF₄(10-2) on P4/nmm SnO(001)", "family": "junctions of semiconductors and insulators", "design": {"substrate": "SnO", "film": "XeF4", "fit": 1}, "method": "Our DFT code. r²SCAN+rVV10 with PAW at 480 eV and a dipole correction, on two stoichiometric slabs that meet at one interface, in vacuum. A metal's slab is about 12 Å thick, and another's about 18 to 22 Å, or less in the densest crystals. The learned potential PET-MAD, with D3, thins the strained film, relaxes each slab's far face, and searches the placings of a few stored endings. It moves a magnetic metal, and some other magnets, only as a whole, and those thin as a usual metal does. For up to three pairs of endings, DFT then relaxes up to 6 Å on each side of the interface, with the rest of the film rigid, and the same atoms of each slab alone. The values are those of the pair with the highest work of separation less the cost of its two cuts, which is the potential's less what the bare slabs gain in DFT. Band edges are the unstrained bulk crystals' in HSE06, plus spin–orbit shifts from r²SCAN in VASP where an element is as heavy as Cu (in a magnet, only with Se, Br, Te or I). They are lined up by the atoms' potentials in each slab's middle, and followed to the interface along any field there. Where a metal's carriers enter r²SCAN's own bands, they are read just behind the relaxed atoms. The crystals were relaxed once beforehand in VASP's r²SCAN+rVV10, and PET-MAD ranked their faces.", "check_against_measurements": {"summary": "The valence offsets were compared with published measurements on 103 pairs, whatever face was measured, and the conduction offsets on 40, many of them derived from measured gaps. They were 0.91 and 0.93 eV off (root mean square). Half of the valence offsets were within 0.38 eV, but 19 missed by over 1 eV, and the worst by 3.9 eV. Sorted afterwards, those with a face that is said to be made neutral by a partly filled plane, or with a warning of a field, did no better than predicting no change, and those with a gap of over 6 eV were about 1.2 eV off. The work and the dipole are unchecked. About a fifth of the library was added after this comparison: most of its magnets, ordered alloys and semimetals, every crystal of over 24 atoms, and those with Pr, Nd or a noble gas.", "properties": {"valence offset": {"bar": "missed, with a mean error in a change of 0.92 eV, against a bar of 0.35 and 1.76 for predicting no change", "least_change_taken_as_resolved": "0.95 eV"}, "conduction offset": {"bar": "missed, with a mean error in a change of 0.70 eV, against a bar of 0.35 and 1.42 for predicting no change", "least_change_taken_as_resolved": "0.95 eV"}}}, "no_result": "In the learned potential PET-MAD the two crystals' atoms mix at once, so the search found no abrupt interface.", "run_times": ["HSE06 band edges of a bulk crystal in our DFT code, 2 runs (4 to 10 atoms): 8 to 10 s each on 16 vCPUs (AMD EPYC).", "r²SCAN+rVV10 potentials and edges of a bulk crystal in our DFT code, 2 runs (4 to 10 atoms): 7 to 11 s each on 16 vCPUs (AMD EPYC, Intel Xeon)."]}